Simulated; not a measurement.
{"property": "nucleation of a metal on a surface: a small cluster", "metal": "W", "atoms": 2, "substrate": "bare GaAs(110)", "series": ["W clusters on bare GaAs(110), by the number of atoms", "Clusters of 2 atoms on bare GaAs(110), by the metal", "Clusters of 2 W atoms, by the substrate"], "slab": "The slab was cut from the bulk crystal, with 5 atomic layers and a bare, relaxed back. The lowest 2 are held. Its cell has 60 atoms.", "method": "Plane-wave PAW DFT in our DFT code, with a dipole correction, a 2×2 k-mesh shifted off Γ and 0.03 eV of Gaussian smearing, from which the energies are extrapolated to none. r²SCAN+rVV10 (cutoff 450 eV) chose the structures. PBEsol (420 eV) and rev-vdW-DF2 (420 eV) relaxed those again wherever they give a value, with no wider search. All are on r²SCAN+rVV10's lattice. HSE06+D3(BJ) (420 eV) gives single points on r²SCAN+rVV10's structures. In our DFT code each final energy had a search for lower electronic states with collinear spins, which doesn't try every magnetic order. There is no spin–orbit, zero-point or thermal term, and no vibrations were calculated. The free atom is in each method's lowest state, which needn't be the real atom's.", "search": "The learned potentials PET-MAD-S v1.6.0 and PET-OMat-S v1.0.0 (with D3) and a third one relaxed 486 random, grown and altered starts, some of them as deep as the lone adatom, and any that split or came within 4.3 Å of its periodic image was dropped. r²SCAN+rVV10 at 450 eV on a 1×1 k-mesh shifted off Γ began to relax 15 of their low structures, and went on with 2, of which 1 had the full settings. A potential also chose some of the relaxations' steps, but every structure here ends on DFT's own forces (at most 0.06 eV/Å, or 0.08 in the other relaxed methods). The lone adatom was relaxed from a structure that another search had found.", "definitions": "On the learned potentials most of this metal's clusters break bonds of this surface, so flat and heaped ones aren't compared. The energies are of the lowest structure that was met by relaxing clusters onto the surface, and include any reaction, so the binding against free atoms is only a lower bound. A positive binding is a gain.", "known_errors": "This method missed our own marks against measurements. In r²SCAN+rVV10, dimers' binding on metals had a median error of 47% (0.09 eV; always guessing the measured median gives 34%), too strong in 6 of 14, with the right sign in 10 of 11 changes over 0.1 eV. Lone atoms' binding, nearly all on metals, had a median error of 26% (0.53 eV; always guessing the measured median gives 15%), too strong in 21 of 26, with the right sign in 48 of 62 changes over 0.1 eV. Whether the flat cluster of six is the lower gave the observed wetting in 50 of 59 pairs, and wrongly said 'wets' in 9 and 'does not wet' in 0, while guessing that metals alone are wetted gets 50. No nitride, silica or passivated face was among these. A search of twice the effort from another seed, on 5 random pairs of this sort, ended over 0.1 eV lower for 3 of 10 structures and as much higher for 1 (by at most 0.6 eV, or 4% of that one's binding against free atoms).", "doubts": ["Some of these results are doubtful; see the notes after them."], "energies_eV": {"binding per atom, against lone adatoms": {"r²SCAN+rVV10": 0.77, "PBEsol": 0.61, "rev-vdW-DF2": 0.62, "HSE06+D3(BJ)": 0.66}, "energy per atom over the bulk metal": {"r²SCAN+rVV10": 2.79, "PBEsol": 2.58, "rev-vdW-DF2": 2.56}, "binding per atom, against free atoms": {"r²SCAN+rVV10": 5.56, "PBEsol": 6.56, "rev-vdW-DF2": 6.17, "HSE06+D3(BJ)": 5.53}}, "agreement_on_the_sign": {"binding per atom, against lone adatoms": "all 4 methods agree"}, "structures_in_r²SCAN+rVV10": {"surface_cell_ang": [[11.98, 0.0], [0.0, 11.3]], "lowest": {"shape": "a line", "distances_between_neighbours_ang": [2.5], "each_atom's_nearest_in_the_slab_ang": ["As 2.43, Ga 2.52, Ga 2.53, Ga 2.72, As 2.74, As 2.78", "As 2.40, Ga 2.47, As 2.48, As 2.55"], "heights_over_the_clean_slab's_highest_atom_but_H_ang": [-0.27, -0.23], "slab_bonds_parted": {"As–Ga": 5}, "largest_move_of_a_slab_atom_but_H_ang": 3.81, "bader_charge_e": 1.18, "atoms'_Hirshfeld_moments_muB": [0.0, 0.0], "moment_of_the_cell_muB": 0.0, "highest_filled_and_lowest_empty_level_on_the_mesh_from_the_vacuum_eV": [-5.06, -4.03], "binding_within_the_cluster_lifted_off_and_frozen_eV": 2.91, "binding_of_that_frozen_cluster_to_the_slab_eV": 8.21, "distance_to_its_periodic_image_ang": 9.9, "atoms_from_its_middle_ang": ["W -1.09 -0.62 -0.02", "W 1.09 0.62 0.02"], "nearest_slab_atoms_ang": ["As 0.44 -0.79 1.86", "Ga -0.99 1.88 -0.43", "As 0.86 -0.82 -1.99", "Ga -3.28 0.56 0.33", "As 2.86 2.41 0.36", "Ga -1.28 -2.30 -2.15", "As -1.25 -3.35 0.12", "As -3.17 -0.73 -1.96"]}}, "states_in_HSE06+D3(BJ)": {"lowest": {"moment_of_the_cell_muB": 0.0, "highest_filled_and_lowest_empty_level_on_the_mesh_from_the_vacuum_eV": [-5.17, -3.78]}, "clean slab": {"band_edges_from_the_vacuum_on_a_2x2_mesh_through_Gamma_eV": [-5.33, -4.0]}}, "lone_adatom": {"binding_against_the_free_atom_eV": {"r²SCAN+rVV10": 4.79, "PBEsol": 5.95, "rev-vdW-DF2": 5.56, "HSE06+D3(BJ)": 4.88}, "in_r²SCAN+rVV10": {"each_atom's_nearest_in_the_slab_ang": ["As 2.25, Ga 2.40, Ga 2.43"], "heights_over_the_clean_slab's_highest_atom_but_H_ang": [-1.01], "slab_bonds_parted": {"As–Ga": 1}, "largest_move_of_a_slab_atom_but_H_ang": 1.83, "bader_charge_e": 0.5, "atoms'_Hirshfeld_moments_muB": [0.0], "moment_of_the_cell_muB": 0.0, "highest_filled_and_lowest_empty_level_on_the_mesh_from_the_vacuum_eV": [-5.17, -3.77]}}, "free_atom's_unpaired_electrons": {"r²SCAN+rVV10": 6.0, "PBEsol": 6.0, "rev-vdW-DF2": 6.0, "HSE06+D3(BJ)": 6.0, "r²SCAN+rVV10 in VASP": 6.0}, "bulk_metal_cohesive_energy_eV": {"r²SCAN+rVV10": 8.35, "PBEsol": 9.14, "rev-vdW-DF2": 8.73}, "clean_slab_in_r²SCAN+rVV10": {"band_edges_from_the_vacuum_on_a_2x2_mesh_through_Gamma_eV": [-5.17, -4.16]}, "notes_on_the_results": {"doubts": ["Under the lone adatom, a slab atom over 4.5 Å away moved by 0.5 Å, so its energy may include a change of the surface itself.", "The lone adatom lies 1.0 Å below the slab's highest atom but H, and so in the surface or a hollow of it.", "On the learned potentials, bonds of the slab parted under 75% of the clusters of four that were let down on it. Such structures are many, so a lower one may well have been missed, for the lone adatom too.", "The program questioned the state or energy of the lone adatom in HSE06+D3(BJ) (dispersion_reference_change)."]}, "run_times": ["relaxations with a learned potential, and not DFT, 3 runs (61 to 62 atoms): 8 to 24 s each on one shared H100.", "search for a cluster's structures on the learned potential PET-MAD-S v1.6.0, 2 runs (61 to 62 atoms): 276 to 778 s each on 8 vCPUs (AMD EPYC).", "search for a cluster's structures on the learned potential PET-OMat-S v1.0.0, 2 runs (61 to 62 atoms): 144 to 532 s each on 8 vCPUs (AMD EPYC, Intel Xeon).", "r²SCAN+rVV10 points of a first look at a cluster, in our DFT code, 10 runs (61 to 62 atoms): 134 to 487 s each on 8 vCPUs (AMD EPYC, AMD EPYC 9755, Intel Xeon).", "r²SCAN+rVV10 points of a first look at a cluster (first steps chosen on PET-MAD-S v1.6.0, corrected to them), in our DFT code, 3 runs (61 to 62 atoms): 268 to 359 s each on 8 vCPUs (AMD EPYC, Intel Xeon).", "r²SCAN+rVV10 points of a first look at a cluster (first steps chosen on PET-OMat-S v1.0.0, corrected to them), in our DFT code, 3 runs (61 to 62 atoms): 162 to 536 s each on 8 vCPUs (AMD EPYC, Intel Xeon).", "r²SCAN+rVV10 points that relax a cluster (first steps chosen on PET-OMat-S v1.0.0, corrected to them), in our DFT code, 2 runs (61 to 62 atoms): 126 to 277 s each on 8 vCPUs (AMD EPYC).", "r²SCAN+rVV10 points that relax a cluster, with the search for lower states (first steps chosen on PET-OMat-S v1.0.0, corrected to them), in our DFT code, 2 runs (61 to 62 atoms): 472 to 548 s each on 16 vCPUs (Intel Xeon).", "search for a cluster's structures at the lone adatom's depth, on the learned potential PET-MAD-S v1.6.0, 2 runs (62 atoms): 83 to 137 s each on 16 vCPUs (AMD EPYC).", "search for a cluster's structures at the lone adatom's depth, on the learned potential PET-OMat-S v1.0.0, 2 runs (62 atoms): 55 to 70 s each on 16 vCPUs (AMD EPYC).", "r²SCAN+rVV10 points of a first look at a cluster (first steps chosen on PET-MAD-S v1.6.0, corrected to them), in our DFT code, 4 runs (62 atoms): 32 to 47 s each on one H100.", "r²SCAN+rVV10 points of a first look at a cluster (first steps chosen on PET-OMat-S v1.0.0, corrected to them), in our DFT code, 2 runs (62 atoms): 31 to 33 s each on one H100.", "r²SCAN+rVV10 points that relax a cluster (first steps chosen on PET-MAD-S v1.6.0, corrected to them), in our DFT code (62 atoms): 24 s on one H100.", "PBEsol points that relax a cluster, with the search for lower states (first steps chosen on PET-OMat-S v1.0.0, corrected to them), in our DFT code, 2 runs (61 to 62 atoms): 294 to 328 s each on 16 vCPUs (AMD EPYC, Intel Xeon).", "rev-vdW-DF2 points that relax a cluster, with the search for lower states (first steps chosen on PET-OMat-S v1.0.0, corrected to them), in our DFT code, 2 runs (61 to 62 atoms): 249 to 289 s each on 16 vCPUs (AMD EPYC, Intel Xeon).", "HSE06+D3(BJ) single point of a cluster on its slab, with the search for lower states, in our DFT code, 2 runs (61 to 62 atoms): 2,712 to 3,482 s each on 32 vCPUs (Intel Xeon).", "r²SCAN+rVV10 single points of a cluster lifted off its slab, with the search for lower states, in our DFT code (2 atoms): 272 s on 8 vCPUs (Intel Xeon).", "r²SCAN+rVV10 relaxation of a clean slab in our DFT code (60 atoms): 111 s on 16 vCPUs (AMD EPYC).", "test of whether clusters break a slab's bonds, on the learned potential PET-MAD-S v1.6.0 (64 atoms): 191 s on 4 vCPUs (AMD EPYC).", "test of whether clusters break a slab's bonds, on the learned potential PET-OMat-S v1.0.0 (64 atoms): 203 s on 4 vCPUs (AMD EPYC).", "r²SCAN+rVV10 points that relax a cluster (first steps chosen on PET-MAD-S v1.6.0, corrected to them), in our DFT code, 2 runs (61 atoms): 272 to 563 s each on 8 vCPUs (AMD EPYC, AMD EPYC 9755).", "r²SCAN+rVV10 points that relax a cluster, in our DFT code (61 atoms): 162 s on 8 vCPUs (Intel Xeon).", "r²SCAN+rVV10 points that relax a cluster, with the search for lower states (first steps chosen on PET-MAD-S v1.6.0, corrected to them), in our DFT code (61 atoms): 366 s on 16 vCPUs (AMD EPYC).", "PBEsol relaxation of a clean slab in our DFT code, 2 runs (60 atoms): 14 to 120 s each on 16 vCPUs (AMD EPYC).", "rev-vdW-DF2 relaxation of a clean slab in our DFT code, 2 runs (60 atoms): 21 to 249 s each on 16 vCPUs (AMD EPYC, Intel Xeon).", "r²SCAN+rVV10 points that relax a cluster, with the search for lower states, in our DFT code (61 atoms): 21 s on one H100.", "PBEsol points that relax a cluster, with the search for lower states, in our DFT code (61 atoms): 21 s on one H100.", "rev-vdW-DF2 points that relax a cluster, with the search for lower states, in our DFT code (61 atoms): 20 s on one H100.", "HSE06+D3(BJ) single point of a cluster on its slab, with the search for lower states, in our DFT code (61 atoms): 61 s on one H100.", "r²SCAN+rVV10 single point of a clean slab, with the search for lower states, in our DFT code (60 atoms): 86 s on 16 vCPUs (AMD EPYC).", "r²SCAN+rVV10 states of a free atom in our DFT code (1 atoms): 31 s on 8 vCPUs (AMD EPYC).", "r²SCAN+rVV10 relaxation of a bulk metal in our DFT code (1 atoms): 9 s on 8 vCPUs (AMD EPYC).", "r²SCAN+rVV10 single point of a clean slab, for its band edges, in our DFT code (60 atoms): 9 s on one H200.", "PBEsol single point of a clean slab, with the search for lower states, in our DFT code (60 atoms): 54 s on 16 vCPUs (AMD EPYC).", "PBEsol states of a free atom in our DFT code (1 atoms): 13 s on 8 vCPUs (AMD EPYC).", "PBEsol relaxation of a bulk metal in our DFT code (1 atoms): 8 s on 8 vCPUs (AMD EPYC).", "rev-vdW-DF2 single point of a clean slab, with the search for lower states, in our DFT code (60 atoms): 70 s on 16 vCPUs (AMD EPYC).", "rev-vdW-DF2 states of a free atom in our DFT code (1 atoms): 30 s on 8 vCPUs (AMD EPYC).", "rev-vdW-DF2 relaxation of a bulk metal in our DFT code (1 atoms): 12 s on 8 vCPUs (AMD EPYC).", "HSE06+D3(BJ) single point of a clean slab, with the search for lower states, in our DFT code (60 atoms): 43 s on one H200.", "HSE06+D3(BJ) states of a free atom in our DFT code (1 atoms): 27 s on 8 vCPUs (AMD EPYC).", "HSE06+D3(BJ) single point of a clean slab, for its band edges, in our DFT code (60 atoms): 15 s on one H200."]}